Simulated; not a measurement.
{"material": "amorphous Si₉₅Sr₅ oxynitride with 13% N", "family": "silicate, aluminate and oxynitride glasses", "design": {"Al": 0, "Mg": 0, "Sr": 5, "La": 0, "Y": 0, "Sc": 0, "Ta": 0, "Ti": 0, "nitrogen": 13}, "nominal_atomic_percent": {"Si": 33.56, "Sr": 1.77, "O": 56.27, "N": 8.41}, "method": "One small cell of this glass, which a learned potential quenched from the melt. r²SCAN in the DFT code relaxed the atoms without spin, in a cell whose volume the potential had set, and HSE06 was run on the result. A gap lies between a cell's highest filled and lowest empty levels at Γ, so tail and defect states count. The formation energy is from the elements' crystals and O₂ and N₂ molecules, with no correction. The quench is many orders of magnitude faster than any real melt's, and the glass has no hydrogen or pores, so a deposited film may be denser or lighter. This composition may crystallise, unmix or lose nitrogen when it is really melted.", "check_against_measurements": "None of these values has been checked against measurements.", "atoms_in_the_cell": {"N": 6, "O": 45, "Si": 26, "Sr": 2}, "shows_crystalline_order": false, "formation_energy_ev_per_atom": -2.668, "r2scan_gap_ev": 3.408, "hse06_gap_ev": 4.316, "relaxation": {"converged": true, "steps": 10, "energy_change_ev": -0.123, "largest_force_left_ev_per_angstrom": 0.051}, "structure_from_the_learned_potential": {"cubic_cell_side_angstrom": 10.412, "positions_angstrom": {"N": [[0.333, 0.24, 10.273], [8.737, 5.359, 5.84], [6.214, 7.852, 3.125], [7.815, 6.546, 8.121], [8.471, 0.829, 8.626], [3.751, 2.619, 0.475]], "O": [[1.076, 9.596, 7.893], [8.752, 4.027, 8.479], [6.103, 0.123, 7.265], [6.613, 3.84, 7.071], [0.053, 5.295, 9.987], [5.136, 6.82, 8.428], [9.755, 7.918, 6.617], [9.934, 3.969, 3.653], [4.583, 5.753, 3.492], [2.637, 1.276, 8.902], [0.818, 1.056, 2.385], [2.046, 6.555, 0.482], [8.277, 0.97, 0.994], [0.386, 1.686, 7.932], [1.461, 9.077, 5.407], [2.335, 9.389, 1.103], [8.56, 9.119, 3.811], [2.139, 3.971, 9.545], [7.92, 5.587, 3.056], [6.449, 9.56, 1.286], [8.786, 2.583, 6.355], [4.225, 3.153, 8.028], [9.714, 0.141, 6.14], [6.144, 0.877, 9.795], [2.369, 6.219, 8.375], [3.61, 8.075, 4.196], [5.775, 4.308, 1.287], [6.503, 3.747, 3.565], [0.231, 8.949, 2.262], [3.395, 7.917, 6.806], [6.915, 8.9, 8.991], [4.066, 7.575, 1.666], [6.481, 7.057, 0.252], [5.923, 1.701, 1.893], [8.224, 4.337, 0.86], [9.939, 6.792, 3.736], [5.288, 1.957, 5.789], [4.553, 4.276, 5.537], [9.889, 2.72, 10.358], [6.381, 10.125, 4.732], [3.404, 8.323, 9.514], [4.053, 3.262, 3.026], [7.302, 7.763, 5.674], [3.899, 10.194, 5.7], [8.484, 7.8, 1.608]], "Si": [[4.597, 7.319, 3.167], [3.611, 7.301, 8.264], [8.211, 4.098, 6.936], [9.249, 4.195, 9.994], [3.071, 8.808, 5.519], [6.918, 0.036, 8.627], [6.876, 8.009, 1.506], [3.281, 2.748, 9.326], [6.643, 0.672, 0.908], [1.647, 5.525, 9.66], [1.213, 0.541, 8.801], [9.321, 1.188, 10.148], [9.197, 5.33, 4.115], [4.866, 2.939, 1.584], [5.152, 3.301, 6.703], [5.39, 0.368, 5.856], [6.634, 7.271, 9.008], [9.374, 1.339, 7.249], [4.961, 4.269, 3.971], [0.941, 10.165, 1.439], [7.165, 4.5, 2.135], [8.391, 6.942, 6.637], [2.926, 7.965, 0.614], [9.456, 8.085, 2.866], [0.268, 9.226, 6.513], [7.064, 8.673, 4.366]], "Sr": [[9.177, 1.545, 3.8], [1.616, 3.221, 1.845]]}}, "structure_relaxed_by_dft": {"cubic_cell_side_angstrom": 10.412, "positions_angstrom": {"N": [[0.365, 0.251, 10.278], [8.737, 5.379, 5.811], [6.21, 7.818, 3.124], [7.802, 6.497, 8.134], [8.479, 0.797, 8.612], [3.771, 2.62, 0.453]], "O": [[1.077, 9.608, 7.891], [8.757, 3.967, 8.452], [6.102, 0.124, 7.266], [6.628, 3.811, 7.028], [0.04, 5.274, 9.947], [5.127, 6.782, 8.465], [9.713, 7.939, 6.632], [9.993, 4.011, 3.643], [4.516, 5.752, 3.506], [2.659, 1.264, 8.892], [0.969, 1.133, 2.357], [2.053, 6.463, 0.481], [8.292, 0.907, 0.966], [0.382, 1.701, 7.957], [1.445, 9.03, 5.42], [2.266, 9.289, 1.152], [8.491, 9.125, 3.863], [2.116, 3.927, 9.51], [7.987, 5.609, 2.987], [6.406, 9.571, 1.299], [8.821, 2.588, 6.33], [4.236, 3.143, 8.001], [9.745, 0.162, 6.143], [6.148, 0.871, 9.788], [2.365, 6.186, 8.357], [3.637, 8.122, 4.214], [5.78, 4.34, 1.274], [6.513, 3.835, 3.563], [0.134, 9.148, 2.375], [3.425, 7.908, 6.825], [6.91, 8.877, 8.992], [4.048, 7.532, 1.668], [6.493, 7.059, 0.276], [5.98, 1.753, 1.867], [8.213, 4.344, 0.82], [9.947, 6.849, 3.737], [5.272, 1.942, 5.752], [4.555, 4.276, 5.53], [9.868, 2.708, 10.365], [6.25, 10.047, 4.744], [3.365, 8.285, 9.532], [4.073, 3.265, 3.001], [7.254, 7.739, 5.709], [3.82, 10.221, 5.782], [8.489, 7.876, 1.611]], "Si": [[4.582, 7.32, 3.174], [3.605, 7.27, 8.281], [8.216, 4.111, 6.916], [9.241, 4.173, 9.97], [3.058, 8.807, 5.553], [6.911, 0.015, 8.63], [6.877, 8.035, 1.513], [3.295, 2.739, 9.303], [6.651, 0.672, 0.896], [1.634, 5.479, 9.621], [1.226, 0.551, 8.796], [9.332, 1.171, 10.131], [9.221, 5.361, 4.084], [4.89, 2.962, 1.554], [5.156, 3.285, 6.673], [5.338, 0.351, 5.878], [6.632, 7.241, 9.022], [9.38, 1.356, 7.256], [4.962, 4.273, 3.963], [0.961, 10.208, 1.452], [7.172, 4.539, 2.104], [8.366, 6.924, 6.656], [2.894, 7.9, 0.619], [9.424, 8.152, 2.899], [0.258, 9.215, 6.529], [7.014, 8.644, 4.404]], "Sr": [[9.414, 1.53, 3.837], [1.682, 3.352, 1.855]]}}, "run_times": ["a learned potential's quench at 7 K/ps in LAMMPS, 4 melts to a run, 4 runs (402 atoms): 3,374 to 3,933 s each on 4 vCPUs (AMD EPYC).", "a learned potential's quench of 6 small cells in LAMMPS (77 atoms): 315 s on 4 vCPUs (AMD EPYC).", "r²SCAN relaxation, 6 runs (76 to 82 atoms): 20 to 42 s each on 16 vCPUs (AMD EPYC, Intel Xeon).", "r²SCAN single point, 6 runs (76 to 82 atoms): 5 to 26 s each on 16 vCPUs (AMD EPYC, Intel Xeon).", "HSE06 single point, 6 runs (76 to 82 atoms): 10 to 16 s each on 16 vCPUs (AMD EPYC, Intel Xeon)."]}